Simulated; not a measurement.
{"series": "Adsorption of EtOH on fluorinated SiO₂", "what_changes": "its form and face", "about": "These values are gathered from the members' own records, and the series may have further members that aren't given here. A pair of members is compared in the methods that have both. The methods disagree on it if two put it in opposite orders, each by more than any stated margin, and it's otherwise too close to tell if one is within that margin. Signs are counted likewise. A percentage is null where the mean size is within the margin. Agreement between methods doesn't show that they're right.", "quantities": [{"quantity": "adsorption energy, in eV", "methods_and_checks": ["Plane-wave PAW DFT, with one adsorbate in a periodic slab's cell. A learned potential proposed the poses, r²SCAN+rVV10 relaxed the best, and the other functionals took its lowest structure, which they relaxed again on metals and left as it was elsewhere, so another form may be lower in them. Each value is for the lowest structure found in which the adsorbate stays whole, counted from the clean slab and the free adsorbate, and is negative for binding. A member that reacted in every start, or in effect in its lowest structure, is missing. Reactions weren't searched for and no barrier was calculated, so a member with no remark on a lower product may be only metastable too. Members can also differ in their cell, as each one's coverage shows, and unlike surfaces in their slab's thickness and in how fully they're ended."], "members": [{"member": "α-quartz SiO₂(0001) with 9.7 F per nm²", "note": "0.7 per nm²; O bonded to the surface's Si at 2.07 Å, hydrogen-bonded; its class is unchecked against measurements", "r²SCAN+rVV10": -0.52, "rev-vdW-DF2": -0.41, "RPBE-D3": -0.26, "HSE06-D3": -0.41, "ωB97M-V": -0.51}, {"member": "α-cristobalite SiO₂(101) with 4.9 F per nm²", "note": "0.6 per nm²; hydrogen-bonded; its class is unchecked against measurements", "r²SCAN+rVV10": -0.49, "rev-vdW-DF2": -0.4, "RPBE-D3": -0.37, "HSE06-D3": -0.43, "ωB97M-V": -0.5}, {"member": "amorphous SiO₂ with 4.1 F per nm²", "note": "0.7 per nm²; no bond to the surface, reaching below the outermost atoms; counted from a metastable form of the clean slab; its class is unchecked against measurements", "r²SCAN+rVV10": -0.53, "rev-vdW-DF2": -0.45, "RPBE-D3": -0.41, "HSE06-D3": -0.51, "ωB97M-V": -0.56}], "agreement": {"margin": 0.05, "all methods": {"on_each_member's_sign": {"agree": 3, "disagree": 0}, "on_each_pair's_order": {"agree": 0, "disagree": 0, "too_close_to_tell": 3}}, "rev-vdW-DF2 against r²SCAN+rVV10": {"on_each_member's_sign": {"agree": 3, "disagree": 0}, "on_each_pair's_order": {"agree": 0, "disagree": 0, "too_close_to_tell": 3}, "mean_difference": 0.0933, "mean_absolute_difference_as_percent_of_the_mean_size": 18.2, "mean_absolute_difference_in_changes_between_members_as_percent_of_their_mean_size": null}, "RPBE-D3 against r²SCAN+rVV10": {"on_each_member's_sign": {"agree": 3, "disagree": 0}, "on_each_pair's_order": {"agree": 0, "disagree": 0, "too_close_to_tell": 3}, "mean_difference": 0.167, "mean_absolute_difference_as_percent_of_the_mean_size": 32.5, "mean_absolute_difference_in_changes_between_members_as_percent_of_their_mean_size": null}, "HSE06-D3 against r²SCAN+rVV10": {"on_each_member's_sign": {"agree": 3, "disagree": 0}, "on_each_pair's_order": {"agree": 0, "disagree": 0, "too_close_to_tell": 3}, "mean_difference": 0.0633, "mean_absolute_difference_as_percent_of_the_mean_size": 12.3, "mean_absolute_difference_in_changes_between_members_as_percent_of_their_mean_size": null}, "ωB97M-V against r²SCAN+rVV10": {"on_each_member's_sign": {"agree": 3, "disagree": 0}, "on_each_pair's_order": {"agree": 0, "disagree": 0, "too_close_to_tell": 3}, "mean_difference": -0.01, "mean_absolute_difference_as_percent_of_the_mean_size": 3.2, "mean_absolute_difference_in_changes_between_members_as_percent_of_their_mean_size": null}}}]}